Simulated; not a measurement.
{"material": "P4₂/mnm MgF₂(101) on P-3m1 CaMg₂Sb₂(0001)", "family": "junctions of semiconductors and insulators", "design": {"substrate": "CaMg2Sb2", "film": "MgF2", "fit": 1}, "method": "One abrupt interface between two stoichiometric slabs in vacuum, at 0 K, with the film strained to the substrate. Indices are on the axes of each space group's standard setting. Each crystal was relaxed beforehand in r²SCAN+rVV10 in VASP. The learned potential PET-MAD ranked its faces and endings, and with D3 chose the arrangement, and but for magnetic metals and some other magnets set the film's thinning and inner displacements and each slab's far face, which DFT holds as they are. r²SCAN+rVV10 in our DFT code (PAW, 480 eV, dipole correction) relaxed up to 6 Å on each side of the interface, and the same atoms of each slab alone, for up to three pairs of endings. The values are those of the pair with the highest work of separation less the cost of its two cuts, which is the potential's less what the bare slabs gain in DFT. Band edges are those of the unstrained bulk crystals in HSE06, plus any spin–orbit shift from r²SCAN in VASP, lined up by the atoms' potentials in each slab's middle, and followed to the interface along any field there.", "check_against_measurements": {"summary": "The valence offsets were compared with published measurements on 103 pairs, whatever face was measured, and the conduction offsets on 40, many of them derived from measured gaps. They were 0.91 and 0.93 eV off (root mean square). Half of the valence offsets were within 0.38 eV, but 19 missed by over 1 eV, and the worst by 3.9 eV. Sorted afterwards, those with a face that is said to be made neutral by a partly filled plane, or with a warning of a field, did no better than predicting no change, and those with a gap of over 6 eV were about 1.2 eV off. The work and the dipole are unchecked. About a fifth of the library was added after this comparison: most of its magnets, ordered alloys and semimetals, every crystal of over 24 atoms, and those with Pr, Nd or a noble gas.", "properties": {"valence offset": {"bar": "missed, with a mean error in a change of 0.92 eV, against a bar of 0.35 and 1.76 for predicting no change", "least_change_taken_as_resolved": "0.95 eV"}, "conduction offset": {"bar": "missed, with a mean error in a change of 0.70 eV, against a bar of 0.35 and 1.42 for predicting no change", "least_change_taken_as_resolved": "0.95 eV"}}}, "warnings": ["Nothing tests how far the two crystals would react in time, or whether this interface could be grown. Other faces, endings or oxygen contents can give very different values."], "substrate": {"formula": "CaMg2Sb2", "space_group": "P-3m1", "lattice_lengths_A": [4.652, 4.652, 7.538], "face": "(0001)", "cells_in_the_ending": 1, "outer_planes_before_relaxing": "Mg, Sb at 0.9 Å, Ca at 2.8 Å", "on_the_relaxed_bare_face": "each element's outermost atom lies at a depth of 0.0 Å for Mg, 0.6 Å for Sb and 2.6 Å for Ca", "hse06_gap_eV": 1.17, "r2scan_rvv10_gap_without_spin_orbit_coupling_eV": 1.15, "spin_orbit_coupling_included": true, "bare_ionisation_energy_eV": 3.88, "bare_electron_affinity_eV": 2.71}, "film": {"formula": "MgF2", "space_group": "P4_2/mnm", "lattice_lengths_A": [4.586, 4.586, 3.027], "face": "(101)", "cells_in_the_ending": 1, "outer_planes_before_relaxing": "F₂, Mg₂ at 0.8 Å, F₂ at 1.5 Å, F₂ at 2.5 Å", "on_the_relaxed_bare_face": "each element's outermost atom lies at a depth of 0.0 Å for F and 0.8 Å for Mg", "note": "The lattice lengths are the unstrained crystal's, and the bare levels the strained film's.", "hse06_gap_eV": 9.63, "r2scan_rvv10_gap_without_spin_orbit_coupling_eV": 8.14, "spin_orbit_coupling_included": false, "bare_ionisation_energy_eV": 10.61, "bare_electron_affinity_eV": 0.98}, "fit": "3 cells of MgF₂(101) on 4 of CaMg₂Sb₂(0001), with [010] along [11-20], in 75.0 Å² and 204 atoms; the film is strained by +1.4% and −2.2% in the plane and +0.3% along its normal", "values": {"valence_offset_eV": -7.18, "conduction_offset_eV": 1.28, "work_of_separation_J_per_m2": 0.59, "shortest_distance_across_A": 2.03, "interface_dipole_eV": -0.45, "alignment": "straddling (type I), with the lower conduction edge in CaMg₂Sb₂ and the higher valence edge in CaMg₂Sb₂"}, "standard_errors": {}, "definitions": {"valence_offset_eV": "The film's valence edge less the substrate's.", "conduction_offset_eV": "The film's conduction edge less the substrate's.", "work_of_separation_J_per_m2": "The energy to part the interface into two relaxed slabs, with the film still strained.", "shortest_distance_across_A": "The shortest distance between an atom of the substrate and one of the film.", "interface_dipole_eV": "How far joining raises the film's levels against the substrate's, from where a common vacuum level puts them."}, "search": ["the learned potential PET-MAD, with D3's dispersion, relaxed 32 placings, and has a work of separation of 0.71 J/m² for this one", "CaMg₂Sb₂ ends, before relaxing and in one cell of its face, in Mg, Sb at 0.9 Å, Ca at 2.8 Å", "MgF₂ ends, before relaxing and in one cell of its face, in F₂, Mg₂ at 0.8 Å, F₂ at 1.5 Å, F₂ at 2.5 Å"], "other_endings": [], "bonding": "shortest distance across 2.03 Å (F–Mg, the film's atom first); contacts within 1.17 times their covalent radii and 0.7 Å of both atoms' shortest: F–Mg 6.7 per nm² at 2.03–2.20 Å, Mg–Sb 1.3 per nm² at 3.24 Å", "structure": {"cell_A": [[4.652, 0.0, 0.0], [0.0, 16.114, 0.0], [0.0, 0.0, 56.0]], "symbols": "Mg Sb Ca Sb Mg Mg Sb Ca Sb Mg Mg Sb Ca Sb Mg Mg Sb Ca Sb Mg Mg Sb Ca Sb Mg Mg Sb Ca Sb Mg Mg Sb Ca Sb Mg Mg Sb Ca Sb Mg Mg Sb Ca Sb Mg Mg Sb Ca Sb Mg Mg Sb Ca Sb Mg Mg Sb Ca Sb Mg F F Mg Mg F F F F Mg Mg F F F F Mg Mg F F F F Mg Mg F F F F Mg Mg F F F F Mg Mg F F F F Mg Mg F F F F Mg Mg F F F F Mg Mg F F F F Mg Mg F F F F Mg Mg F F F F Mg Mg F F F F Mg Mg F F F F Mg Mg F F F F Mg Mg F F F F Mg Mg F F F F Mg Mg F F F F Mg Mg F F F F Mg Mg F F F F Mg Mg F F F F Mg Mg F F F F Mg Mg F F F F Mg Mg F F F F Mg Mg F F", "substrate_atoms": 60, "positions_from_the_learned_potential_A": [[2.32, 1.35, 7.29], [4.65, 2.69, 7.88], [0.0, 0.0, 9.84], [2.33, 1.34, 11.66], [4.65, 2.69, 12.59], [2.33, 1.34, 14.57], [4.65, 2.69, 15.5], [0.0, 0.0, 17.35], [2.33, 1.34, 19.2], [4.65, 2.69, 20.13], [2.33, 1.34, 22.11], [0.01, 2.69, 23.0], [4.6, 0.04, 24.86], [2.01, 1.39, 26.81], [4.29, 2.59, 27.81], [4.65, 5.38, 7.29], [2.32, 6.72, 7.88], [2.33, 4.03, 9.84], [0.0, 5.37, 11.66], [2.33, 6.71, 12.59], [0.0, 5.37, 14.57], [2.33, 6.71, 15.5], [2.33, 4.03, 17.35], [0.0, 5.37, 19.2], [2.33, 6.71, 20.13], [0.0, 5.37, 22.11], [2.32, 6.71, 23.03], [2.42, 3.97, 24.9], [0.28, 5.23, 26.76], [2.62, 6.63, 27.41], [2.32, 9.4, 7.29], [4.65, 10.75, 7.88], [0.0, 8.06, 9.84], [2.33, 9.4, 11.66], [4.65, 10.74, 12.59], [2.33, 9.4, 14.57], [4.65, 10.74, 15.5], [0.0, 8.06, 17.35], [2.33, 9.4, 19.2], [4.65, 10.74, 20.13], [2.33, 9.4, 22.11], [4.64, 10.74, 23.01], [4.62, 8.05, 24.91], [1.97, 9.42, 26.86], [4.22, 10.93, 27.46], [4.65, 13.43, 7.29], [2.32, 14.77, 7.88], [2.33, 12.09, 9.84], [0.0, 13.43, 11.66], [2.33, 14.77, 12.59], [0.0, 13.43, 14.57], [2.33, 14.77, 15.5], [2.33, 12.09, 17.35], [0.0, 13.43, 19.2], [2.33, 14.77, 20.13], [0.0, 13.43, 22.11], [2.32, 14.78, 23.0], [2.3, 12.07, 24.84], [0.2, 13.51, 26.64], [2.55, 14.85, 27.42], [1.44, 5.25, 48.71], [0.9, 7.94, 48.71], [0.14, 9.47, 47.93], [2.21, 6.79, 47.93], [3.22, 8.42, 47.28], [3.78, 5.73, 47.28], [1.45, 6.89, 46.13], [0.89, 9.58, 46.13], [4.64, 5.81, 45.43], [2.35, 8.49, 45.43], [3.22, 10.09, 44.67], [3.78, 7.4, 44.67], [1.44, 8.55, 43.65], [0.9, 5.86, 43.65], [0.01, 7.45, 42.88], [2.33, 10.13, 42.88], [3.23, 6.34, 42.12], [3.76, 9.03, 42.12], [1.44, 10.18, 41.11], [0.9, 7.49, 41.11], [0.01, 9.08, 40.35], [2.33, 6.39, 40.35], [3.23, 7.97, 39.59], [3.76, 5.29, 39.59], [1.44, 6.44, 38.58], [0.9, 9.12, 38.58], [0.01, 5.34, 37.82], [2.33, 8.02, 37.82], [3.23, 9.6, 37.05], [3.76, 6.92, 37.05], [1.44, 8.07, 36.04], [0.9, 5.38, 36.04], [0.01, 6.96, 35.28], [2.33, 9.65, 35.28], [3.25, 5.84, 34.46], [3.76, 8.55, 34.54], [1.45, 9.74, 33.52], [0.93, 7.02, 33.52], [0.02, 8.6, 32.83], [2.3, 5.89, 32.71], [3.28, 7.47, 32.04], [3.79, 10.23, 32.14], [1.27, 6.13, 30.92], [0.98, 8.78, 31.1], [0.01, 10.32, 30.43], [2.37, 7.74, 30.36], [3.48, 9.09, 29.69], [3.27, 6.41, 29.33], [1.44, 16.0, 48.71], [0.9, 2.57, 48.71], [0.14, 4.1, 47.93], [2.21, 1.42, 47.93], [3.22, 3.05, 47.28], [3.78, 0.36, 47.28], [1.45, 1.52, 46.13], [0.89, 4.21, 46.13], [4.64, 0.44, 45.43], [2.35, 3.12, 45.43], [3.22, 4.72, 44.67], [3.78, 2.03, 44.67], [1.44, 3.18, 43.65], [0.9, 0.49, 43.65], [0.01, 2.08, 42.88], [2.33, 4.76, 42.88], [3.23, 0.97, 42.12], [3.76, 3.66, 42.12], [1.44, 4.81, 41.11], [0.9, 2.12, 41.11], [0.01, 3.71, 40.35], [2.33, 1.02, 40.35], [3.23, 2.6, 39.59], [3.76, 16.03, 39.59], [1.44, 1.06, 38.58], [0.9, 3.75, 38.58], [0.01, 16.08, 37.82], [2.33, 2.65, 37.82], [3.23, 4.23, 37.05], [3.76, 1.55, 37.05], [1.44, 2.69, 36.04], [0.9, 0.01, 36.04], [0.01, 1.59, 35.28], [2.33, 4.28, 35.28], [3.23, 0.49, 34.49], [3.75, 3.17, 34.45], [1.42, 4.32, 33.45], [0.87, 1.64, 33.42], [4.65, 3.25, 32.65], [2.35, 0.57, 32.73], [3.21, 2.13, 31.91], [3.7, 4.81, 31.83], [1.53, 0.52, 30.85], [0.92, 3.35, 30.76], [4.57, 5.0, 30.01], [2.36, 2.16, 30.11], [3.35, 3.62, 29.32], [4.01, 1.18, 29.45], [1.44, 10.62, 48.71], [0.9, 13.31, 48.71], [0.14, 14.85, 47.93], [2.21, 12.16, 47.93], [3.22, 13.79, 47.28], [3.78, 11.1, 47.28], [1.45, 12.27, 46.13], [0.89, 14.95, 46.13], [4.64, 11.18, 45.43], [2.35, 13.87, 45.43], [3.22, 15.46, 44.67], [3.78, 12.78, 44.67], [1.44, 13.92, 43.65], [0.9, 11.23, 43.65], [0.01, 12.82, 42.88], [2.33, 15.51, 42.88], [3.23, 11.72, 42.12], [3.76, 14.4, 42.12], [1.44, 15.55, 41.11], [0.9, 12.86, 41.11], [0.01, 14.45, 40.35], [2.33, 11.76, 40.35], [3.23, 13.35, 39.59], [3.76, 10.66, 39.59], [1.44, 11.81, 38.58], [0.9, 14.49, 38.58], [0.01, 10.71, 37.82], [2.33, 13.39, 37.82], [3.23, 14.97, 37.05], [3.76, 12.29, 37.05], [1.44, 13.44, 36.04], [0.9, 10.75, 36.04], [0.01, 12.34, 35.28], [2.33, 15.02, 35.28], [3.21, 11.27, 34.54], [3.77, 13.93, 34.49], [1.48, 15.07, 33.44], [0.88, 12.4, 33.46], [0.02, 14.0, 32.74], [2.34, 11.33, 32.8], [3.24, 12.9, 31.95], [3.79, 15.57, 31.95], [1.53, 11.37, 30.91], [0.83, 13.98, 30.81], [4.62, 15.65, 30.18], [2.42, 12.96, 30.19], [3.06, 14.61, 29.4], [3.8, 11.72, 29.4]], "relaxed_positions_A": [[2.32, 1.35, 7.29], [4.65, 2.69, 7.88], [0.0, 0.0, 9.84], [2.33, 1.34, 11.66], [4.65, 2.69, 12.59], [2.33, 1.34, 14.57], [4.65, 2.69, 15.5], [0.0, 0.0, 17.35], [2.33, 1.34, 19.2], [4.65, 2.69, 20.13], [2.33, 1.34, 22.11], [0.01, 2.69, 23.02], [4.61, 0.04, 24.86], [2.01, 1.39, 26.86], [4.3, 2.6, 27.81], [4.65, 5.38, 7.29], [2.32, 6.72, 7.88], [2.33, 4.03, 9.84], [0.0, 5.37, 11.66], [2.33, 6.71, 12.59], [0.0, 5.37, 14.57], [2.33, 6.71, 15.5], [2.33, 4.03, 17.35], [0.0, 5.37, 19.2], [2.33, 6.71, 20.13], [0.0, 5.37, 22.11], [2.33, 6.71, 23.05], [2.41, 3.97, 24.89], [0.28, 5.24, 26.78], [2.62, 6.63, 27.44], [2.32, 9.4, 7.29], [4.65, 10.75, 7.88], [0.0, 8.06, 9.84], [2.33, 9.4, 11.66], [4.65, 10.74, 12.59], [2.33, 9.4, 14.57], [4.65, 10.74, 15.5], [0.0, 8.06, 17.35], [2.33, 9.4, 19.2], [4.65, 10.74, 20.13], [2.33, 9.4, 22.11], [4.64, 10.74, 23.04], [4.63, 8.04, 24.9], [1.88, 9.4, 27.0], [4.17, 10.92, 27.49], [4.65, 13.43, 7.29], [2.32, 14.77, 7.88], [2.33, 12.09, 9.84], [0.0, 13.43, 11.66], [2.33, 14.77, 12.59], [0.0, 13.43, 14.57], [2.33, 14.77, 15.5], [2.33, 12.09, 17.35], [0.0, 13.43, 19.2], [2.33, 14.77, 20.13], [0.0, 13.43, 22.11], [2.32, 14.78, 23.03], [2.29, 12.08, 24.85], [0.21, 13.52, 26.72], [2.55, 14.86, 27.46], [1.45, 5.25, 48.7], [0.9, 7.94, 48.69], [0.14, 9.48, 47.91], [2.21, 6.79, 47.91], [3.22, 8.42, 47.26], [3.78, 5.73, 47.26], [1.46, 6.9, 46.12], [0.9, 9.58, 46.11], [4.65, 5.81, 45.41], [2.36, 8.5, 45.41], [3.22, 10.09, 44.66], [3.78, 7.41, 44.66], [1.45, 8.55, 43.63], [0.91, 5.86, 43.63], [0.01, 7.45, 42.87], [2.34, 10.14, 42.87], [3.24, 6.35, 42.1], [3.77, 9.03, 42.11], [1.45, 10.18, 41.1], [0.91, 7.49, 41.1], [0.01, 9.08, 40.33], [2.34, 6.39, 40.33], [3.24, 7.98, 39.57], [3.77, 5.29, 39.57], [1.45, 6.44, 38.56], [0.91, 9.12, 38.56], [0.01, 5.34, 37.8], [2.34, 8.02, 37.8], [3.24, 9.6, 37.04], [3.77, 6.92, 37.04], [1.45, 8.07, 36.03], [0.91, 5.38, 36.03], [0.01, 6.97, 35.27], [2.34, 9.65, 35.27], [3.24, 5.85, 34.47], [3.78, 8.56, 34.54], [1.45, 9.74, 33.53], [0.93, 7.03, 33.52], [0.02, 8.61, 32.8], [2.3, 5.89, 32.69], [3.27, 7.48, 32.04], [3.81, 10.25, 32.11], [1.26, 6.14, 30.94], [1.03, 8.79, 31.13], [0.06, 10.29, 30.37], [2.36, 7.73, 30.33], [3.53, 9.04, 29.71], [3.26, 6.37, 29.35], [1.45, 16.0, 48.7], [0.9, 2.57, 48.69], [0.14, 4.1, 47.91], [2.21, 1.42, 47.91], [3.22, 3.05, 47.26], [3.78, 0.36, 47.26], [1.46, 1.52, 46.12], [0.9, 4.21, 46.11], [4.65, 0.44, 45.41], [2.36, 3.12, 45.41], [3.22, 4.72, 44.66], [3.78, 2.03, 44.66], [1.45, 3.18, 43.63], [0.91, 0.49, 43.63], [0.01, 2.08, 42.87], [2.34, 4.76, 42.87], [3.24, 0.97, 42.1], [3.77, 3.66, 42.11], [1.45, 4.81, 41.1], [0.91, 2.12, 41.1], [0.01, 3.71, 40.33], [2.34, 1.02, 40.33], [3.24, 2.6, 39.57], [3.77, 16.03, 39.57], [1.45, 1.07, 38.56], [0.91, 3.75, 38.56], [0.01, 16.08, 37.8], [2.34, 2.65, 37.8], [3.24, 4.23, 37.04], [3.77, 1.55, 37.04], [1.45, 2.7, 36.03], [0.91, 0.01, 36.03], [0.01, 1.6, 35.27], [2.34, 4.28, 35.27], [3.22, 0.5, 34.5], [3.77, 3.18, 34.46], [1.42, 4.33, 33.46], [0.88, 1.64, 33.44], [4.66, 3.25, 32.62], [2.35, 0.57, 32.7], [3.21, 2.15, 31.92], [3.71, 4.81, 31.84], [1.53, 0.53, 30.87], [0.95, 3.36, 30.8], [4.57, 5.01, 29.99], [2.36, 2.15, 30.09], [3.38, 3.61, 29.34], [4.01, 1.19, 29.49], [1.45, 10.63, 48.7], [0.9, 13.31, 48.69], [0.14, 14.85, 47.91], [2.21, 12.16, 47.91], [3.22, 13.79, 47.26], [3.78, 11.1, 47.26], [1.46, 12.27, 46.12], [0.9, 14.95, 46.11], [4.65, 11.18, 45.41], [2.36, 13.87, 45.41], [3.22, 15.46, 44.66], [3.78, 12.78, 44.66], [1.45, 13.92, 43.63], [0.91, 11.24, 43.63], [0.01, 12.82, 42.87], [2.34, 15.51, 42.87], [3.24, 11.72, 42.1], [3.77, 14.4, 42.11], [1.45, 15.55, 41.1], [0.91, 12.87, 41.1], [0.01, 14.45, 40.33], [2.34, 11.76, 40.33], [3.24, 13.35, 39.57], [3.77, 10.66, 39.57], [1.45, 11.81, 38.56], [0.91, 14.5, 38.56], [0.01, 10.71, 37.8], [2.34, 13.39, 37.8], [3.24, 14.98, 37.04], [3.77, 12.29, 37.04], [1.45, 13.44, 36.03], [0.91, 10.75, 36.03], [0.01, 12.34, 35.27], [2.34, 15.02, 35.27], [3.21, 11.27, 34.54], [3.79, 13.94, 34.49], [1.48, 15.07, 33.46], [0.9, 12.41, 33.48], [0.03, 14.0, 32.71], [2.35, 11.33, 32.76], [3.24, 12.91, 31.94], [3.82, 15.59, 31.95], [1.51, 11.4, 30.94], [0.86, 13.99, 30.84], [4.64, 15.64, 30.15], [2.41, 12.94, 30.14], [3.07, 14.62, 29.43], [3.77, 11.69, 29.41]], "largest_force_eV_per_A": 0.025}, "run_times": ["structure search with the learned potential PET-MAD and D3 (204 atoms): 450 s on 16 vCPUs (AMD EPYC).", "r²SCAN+rVV10 potentials and edges of a bulk crystal in our DFT code, 2 runs (5 to 6 atoms): 3 to 6 s each on 16 vCPUs (AMD EPYC, Intel Xeon).", "HSE06 band edges of a bulk crystal in our DFT code, 2 runs (5 to 6 atoms): 5 to 7 s each on 16 vCPUs (AMD EPYC, Intel Xeon).", "r²SCAN+rVV10 relaxation of a slab in our DFT code, 3 runs (60 to 204 atoms): 63 to 1,261 s each on 16 vCPUs (Intel Xeon).", "r²SCAN+rVV10 single point of a slab in our DFT code, 3 runs (60 to 204 atoms): 114 to 642 s each on 16 vCPUs (Intel Xeon)."]}